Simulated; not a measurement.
{"title": "Electromigration through the bulk of Ru: activation energies and diffusion coefficients", "crystal": {"formula": "Ru", "structure": "hcp", "space group": "P6_3/mmc (194)", "r²SCAN conventional cell's edges in Å, and its angles": [2.704, 2.704, 4.262, 90.0, 90.0, 120.0]}, "method": "Plane-wave PAW DFT in our DFT code, in a periodic cell of 96 sites, at the perfect crystal's lattice at 0 K, with no spin–orbit coupling or zero-point energy. The learned potential PET-MAD proposed the starting structures, and gives none of the values. Structures and vibrations are r²SCAN's, without spin, with 0.25 eV of Gaussian smearing and k-points about 0.25 Å⁻¹ apart. Energies are single points on an interpolated mesh that is three times as fine, extrapolated from 0.15 eV of smearing to none, each with a search for lower electronic and magnetic states at 0.34 Å⁻¹. PBEsol and RPBE take those structures, scaled to their own volumes of the crystal. The smooth cutoff's middle is 450 eV in r²SCAN and 360 eV in the others. Each energy is corrected to zero pressure, by r²SCAN's stress and bulk modulus. Saddles are from climbing-image elastic bands, and each carrier counts only the lowest routes that were found.", "lab_check": "This method missed its lab check. The main method differed from the measured values of 12 energies of vacancies' formation and migration by 12% on average; 5 elements' activation energies of self-diffusion by 3% on average; 5 elements' diffusion coefficients at high temperatures by a factor of 6.9 on average (all too low); 7 tracers' activation energies in compounds by 27% on average (5 too high); and 4 tracers' diffusion coefficients in compounds by a factor of 110 on average (all too low). Those are in Al, Co, Cu, Mo, MoSi2, Ni2Si, Ni3Al, NiAl, TiAl and W, and we found no firm value for Ru, Rh or Ir. Only the compounds' tracers were outside our limits. Compounds were taken as exactly stoichiometric, though a slight excess of one element can move their energies by more than these misses.", "our_tests": "In r²SCAN, in five or six crystals of high symmetry, cells of over twice the size moved 24 single defects' formation energies by 2% on average (0.13 eV at most), and 10 vacancies' barriers by 2% (0.08 eV). One of those cells' 9 searches for an interstitial missed its lowest form, by 0.2 eV. Denser k-points moved such energies by under 1% on average, and prefactors by up to threefold. A second search, on another potential, repeated 20 of 20 defects' barriers, and VASP's single points differed on 13 by under 1% on average (0.04 eV at most). A search can still miss a lower form or route. ", "about": "A current moves atoms by biasing their diffusion, and this gives that diffusion through the bulk, from the listed carriers alone. Their walks' count of parallel paths can be threefold off. A narrow line's surfaces and boundaries are usually faster. An activation energy is the slope of an Arrhenius plot at 300 °C, and includes the carrier's formation. An element's D is its drift speed under a unit force on its atoms, times kT. A tracer's is less by its correlation factor. Defects are dilute and in equilibrium, which a real film may be far from at 400 °C or less. All methods take their entropies from r²SCAN's classical harmonic vibrations, with any under 1.0 THz raised to that, and with an even thermal expansion to first order. Electrons' and spins' entropies are left out. The temperatures stand for a working chip, an accelerated test and the hottest step in making its wiring, at zero pressure. The current's force isn't calculated here.", "by composition": {"pure": {"in the basal plane": {"each carrier's activation energy at its limiting saddle, eV": {"Ru vacancy": {"r²SCAN": 5.27, "PBEsol": 5.57, "RPBE": 4.91}, "divacancy": {"r²SCAN": 6.73, "PBEsol": 7.21, "RPBE": 6.29}}, "Ru": {"set mainly, in r²SCAN at 300 °C, by the": "Ru vacancy", "activation energy, eV": {"r²SCAN": 5.28, "PBEsol": 5.58, "RPBE": 4.91, "spread": "0.67 eV, or 13% of their mean size"}, "r²SCAN prefactor, cm²/s": 3.0, "r²SCAN activation volume, in atoms' volumes": 0.9, "log10 of D, in cm²/s": {"100 °C": {"r²SCAN": -70.8, "PBEsol": -74.8, "RPBE": -65.8, "spread": 9.0}, "300 °C": {"r²SCAN": -45.9, "PBEsol": -48.5, "RPBE": -42.7, "spread": 5.8}, "400 °C": {"r²SCAN": -39.0, "PBEsol": -41.2, "RPBE": -36.2, "spread": 5.0}}}}, "along c": {"each carrier's activation energy at its limiting saddle, eV": {"Ru vacancy": {"r²SCAN": 5.27, "PBEsol": 5.57, "RPBE": 4.91}, "divacancy": {"r²SCAN": 6.73, "PBEsol": 7.21, "RPBE": 6.29}}, "Ru": {"set mainly, in r²SCAN at 300 °C, by the": "Ru vacancy", "activation energy, eV": {"r²SCAN": 5.27, "PBEsol": 5.57, "RPBE": 4.91, "spread": "0.66 eV, or 13% of their mean size"}, "r²SCAN prefactor, cm²/s": 3.0, "r²SCAN activation volume, in atoms' volumes": 0.89, "log10 of D, in cm²/s": {"100 °C": {"r²SCAN": -70.8, "PBEsol": -74.8, "RPBE": -65.8, "spread": 9.0}, "300 °C": {"r²SCAN": -45.9, "PBEsol": -48.5, "RPBE": -42.7, "spread": 5.8}, "400 °C": {"r²SCAN": -39.0, "PBEsol": -41.2, "RPBE": -36.3, "spread": 4.9}}}}}}, "for reference, copper, calculated alike": {"set mainly, in r²SCAN at 300 °C, by the": "Cu vacancy", "activation energy, eV": {"r²SCAN": 1.96, "PBEsol": 2.07, "RPBE": 1.68, "spread": "0.39 eV, or 20% of their mean size"}, "r²SCAN prefactor, cm²/s": 0.05, "r²SCAN activation volume, in atoms' volumes": 0.83, "log10 of D, in cm²/s": {"100 °C": {"r²SCAN": -27.8, "PBEsol": -29.3, "RPBE": -24.1, "spread": 5.2}, "300 °C": {"r²SCAN": -18.6, "PBEsol": -19.5, "RPBE": -16.1, "spread": 3.4}, "400 °C": {"r²SCAN": -16.0, "PBEsol": -16.8, "RPBE": -13.9, "spread": 2.9}}}}